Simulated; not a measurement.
{"formula": "Nb2SiS10", "space_group": "P2_12_12", "property": "magnetic ground state among collinear orders", "method": {"name": "r²SCAN+rVV10", "program": "dft", "known_error": "On insulators without a U in our tests, it told rightly whether a magnet has a net moment or is an antiferromagnet in 124 of 135, missed measured ordered moments by 0.4 μB on average, and gave an order to 9 of 22 that really have none. Its competing phases and elements may have used any of our builds. Put on one zero, their energies agreed within 0.13 meV per atom in nine of ten, but about one magnetic run in fifty ended in another state."}, "notes": ["The moments are spins alone, and a site's is that within a sphere whose radius is about 0.4 of its atom's shortest bond.", "A label such as Nb1 counts that element's sites, in the structure's order."], "caution": "Some of these results are doubtful; see the notes after them.", "values": {"magnetic_order": "antiferromagnetic", "kind_of_order_is_decided_in_this_method": true, "net_moment_μB_per_formula_unit": 0.0, "site_moments_μB": {"Nb1": [0.26, -0.26], "Nb2": [0.26, -0.26]}, "list_of_orders": [{"order": "spins opposed in all of the Nb1–Nb2 pairs at 3.72 Å, all at 6.66 Å and none of the Nb1–Nb1 pairs at 7.01 Å", "energy_meV_per_magnetic_atom": -9.1}, {"order": "the ground state's order (spins opposed in all of the Nb1–Nb2 pairs at 3.72 Å, none at 6.66 Å and none of the Nb1–Nb1 pairs at 7.01 Å)", "energy_meV_per_magnetic_atom": -9.0}, {"order": "spins opposed in none of the Nb1–Nb2 pairs at 3.72 Å, all at 6.66 Å and all of the Nb1–Nb1 pairs at 7.01 Å", "energy_meV_per_magnetic_atom": -5.3}, {"order": "parallel spins", "energy_meV_per_magnetic_atom": 0}]}, "structure": {"cell": {"a": 13.152, "b": 13.803, "c": 7.051}, "sites": [["Nb", "4c", 0.0779, 0.2424, 0.4249], ["Nb", "4c", 0.2016, 0.7488, 0.4278], ["Si", "4c", 0.0587, 0.6539, 0.1054], ["S", "4c", 0.0581, 0.6211, 0.4027], ["S", "4c", 0.0628, 0.818, 0.65], ["S", "4c", 0.066, 0.8805, 0.3854], ["S", "4c", 0.0726, 0.5304, 0.9256], ["S", "4c", 0.071, 0.2618, 0.0671], ["S", "4c", 0.1507, 0.3513, 0.6747], ["S", "4c", 0.1728, 0.1106, 0.5929], ["S", "4c", 0.194, 0.7308, 0.0685], ["S", "4c", 0.2018, 0.3803, 0.4057], ["S", "4c", 0.2255, 0.1368, 0.3234]], "relaxed_in": "r²SCAN+rVV10", "starting_structure": "a guess, made by putting other elements into another crystal's structure, and relaxing or resizing it with learned potentials"}, "ground_state": {"method": "r²SCAN+rVV10", "program": "dft", "energy_above_hull_meV_per_atom": 27}, "notes_on_the_results": {"notes": ["By their coarse meshes of k-points, the list's energies can be several meV off.", "Spins are parallel out to 3.08 Å, and opposed in all of the Nb1–Nb2 pairs at 3.68 Å.", "This is the lowest state found from 53 collinear starts. The list's distances and energies, per Nb, are from rougher runs with fewer k-points, on the structure relaxed from parallel spins. With the two compared states relaxed and with the full k-points, this state lies 12.0 meV per Nb below parallel spins. The list leaves out further states, from −5.1 up.", "Where a spin is spread over several atoms, as here, the gap in r²SCAN+rVV10 was typically about half of HSE06's in our tests."]}}